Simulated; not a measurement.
{"formula": "GdThAu2", "space_group": "Pmn2_1", "property": "Bader charges", "method": {"name": "r²SCAN, with Bader's analysis of the density", "program": "our DFT code", "known_error": "In our tests on over 100 crystals, our DFT code's and VASP's mean charges of an element differed by 0.01 e in the median, and by about 0.3 e at most, in perchlorates, where our DFT code's match a calculation with all the electrons."}, "notes": ["A Bader charge is not an oxidation state: in a salt it's usually smaller, and in an alloy it also counts how the atoms share the space.", "Our own script averages the atoms' charges, and gives any maximum of the density on a bond between two like atoms of a non-metal or metalloid to those atoms.", "Electrons between the atoms, as in an electride, count as an atom's unless the density has a maximum there.", "The values leave out spin–orbit coupling.", "The remaining notes are on the crystal's structure and ground state.", "r²SCAN can choose the wrong magnetic order in a metal."], "caution": "The crystal's structure or ground state is in some doubt; see the notes after the results.", "structure": {"cell": {"a": 4.66, "b": 7.391, "c": 5.903}, "sites": [["Gd", "2a", 0, 0.0671, 0], ["Th", "2a", 0, 0.5741, 0.2096], ["Au", "2a", 0, 0.2008, 0.5051], ["Au", "2a", 0, 0.709, 0.6978]], "relaxed_in": "r²SCAN", "starting_structure": "a guess, made by putting other elements into another crystal's structure, and relaxing or resizing it with learned potentials"}, "values": {"mean_charges_e": {"Gd": 1.56, "Th": 1.69, "Au": -1.63}, "mean_basin_volumes_Å3": {"Gd": 18.8, "Th": 24.4, "Au": 29.2}}, "ground_state": {"method": "r²SCAN", "program": "our DFT code", "energy_above_hull_meV_per_atom": 4, "magnetic_order": "antiferromagnetic", "kind_of_order_is_decided_in_this_method": false}, "notes_on_the_results": {"notes": ["The remaining notes are on the crystal's structure and ground state.", "The magnetic order is undecided, since the lowest states are too close to rank with confidence."]}, "run_times": {"this_property": ["Our DFT code, r²SCAN single point with Bader charges (16 atoms, 252 k-points, spin-polarised): 2.1 min on 16 vCPUs (AMD EPYC)."]}}